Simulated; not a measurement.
{"formula": "Nb5O9", "space_group": "P-1", "property": "plasma frequency and Fermi velocity", "method": {"name": "r²SCAN", "program": "The DFT code and BoltzTraP2 26.3.1", "known_error": "In our tests on 28 metals, its plasma frequencies missed the measured ones by 13% in the median and were mostly too high, most of all in the magnets Fe and FeSn, at 1.7 and 2.6 times the measured."}, "notes": ["BoltzTraP2 interpolated the bands from 937 irreducible k-points. The sums over the Fermi surface are at 300 K, without spin–orbit coupling. The plasma frequency is Drude's, unscreened. All electrons are taken to have one mean free path λ, which isn't calculated. Correlations that make electrons heavier are left out.", "These are the figures of the magnetic order that is given, and can change much with that order.", "The remaining notes are on the crystal's structure and ground state.", "Without a U, r²SCAN can turn an insulating oxide or halide with moments into a metal.", "r²SCAN can give a metal moments that are too large, or that the real one lacks, and can choose the wrong order."], "structure": {"cell": {"a": 5.789, "b": 7.603, "c": 8.778, "alpha": 69.17, "beta": 76.22, "gamma": 67.78}, "sites": [["Nb", "1a", 0, 0, 0], ["Nb", "1c", 0, 0.5, 0], ["Nb", "2i", 0.2537, 0.1759, 0.568], ["Nb", "2i", 0.3314, 0.6577, 0.5575], ["Nb", "2i", 0.3405, 0.1833, 0.1892], ["Nb", "2i", 0.3634, 0.644, 0.2428], ["O", "2i", 0.0324, 0.1706, 0.7653], ["O", "2i", 0.072, 0.1882, 0.4071], ["O", "2i", 0.0853, 0.1879, 0.0757], ["O", "2i", 0.2558, 0.4502, 0.4736], ["O", "2i", 0.2626, 0.4722, 0.1477], ["O", "2i", 0.2607, 0.486, 0.8024], ["O", "2i", 0.3765, 0.8449, 0.9807], ["O", "2i", 0.4326, 0.8657, 0.312], ["O", "2i", 0.426, 0.8694, 0.6301]], "relaxed_in": "r²SCAN", "starting_structure": "a guess, made by putting other elements into another crystal's structure, and relaxing or resizing it with learned potentials"}, "values": {"plasma_frequency_eV": 0.92, "rms_fermi_velocity_1e5_m_per_s": 1.52, "resistivity_times_mean_free_path_1e-16_ohm_m2": 93.8, "lowest_plasma_frequency_eV": 0.76, "highest_plasma_frequency_eV": 1.06, "resistivity_times_mean_free_path_along_best_axis_1e-16_ohm_m2": 72.8, "resistivity_times_mean_free_path_along_worst_axis_1e-16_ohm_m2": 126, "spin_polarisation_of_current_percent": 66}, "ground_state": {"method": "r²SCAN", "program": "dft", "energy_above_hull_meV_per_atom": 78, "magnetic_order": "ferromagnetic"}, "notes_on_the_results": {"notes": ["The plasma frequency is 1.06 eV at 13° from [101], 0.92 at 16° from [11−1] and 0.76 at 14° from [1−10], with a root mean square of 0.92.", "The resistivity times λ is 72.8 × 10⁻¹⁶ Ω m² at 21° from c, 97.0 at 27° from a and 126 at 14° from [1−10], with a harmonic mean of 93.8.", "The mean plasma frequency is 0.84 eV for the majority spin and 0.38 eV for the minority spin, which add in squares. In these sums the two spins have 0.14 and 0.03 states per eV and atom, with root-mean-square velocities of 1.50 and 1.59 × 10⁵ m/s. With one relaxation time, the current's spin polarisation is 66%, in favour of the majority spin.", "The remaining notes are on the crystal's structure and ground state.", "Another structure of this formula, one built by analogy with a form of V₅O₉, in space group P1, lies 9 meV per atom below the crystal."]}, "run_times": {"this_property": ["r²SCAN single point with band energies, 5 runs (28 atoms, 324 k-points, spin-polarised): from 2.0 min (bands at 122 k-points) to 3.7 min (bands at 937 k-points) on 16 vCPUs (AMD EPYC), summing to 14 min.", "BoltzTraP2, band interpolation and Boltzmann transport, 3 runs (28 atoms, 13 bands): from 4 s (122 irreducible k-points) to 6 s (937 irreducible k-points) on 4 vCPUs (AMD EPYC), summing to 14 s.", "Together these used 3.6 vCPU-hours."]}}